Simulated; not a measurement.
{"property": "local vibrational modes of a defect", "host": "wurtzite GaN", "formula": "GaN", "defect": "N on a site of Ga", "symbol": "N_Ga", "charge": "0", "space_group_of_the_host": "P6_3mc", "series": ["Local modes of an atom on a site of Ga in wurtzite GaN", "Local modes of N_Ga in wurtzite GaN, by charge", "Local modes of N_Ga(0) across hosts"], "method": "Every value is calculated by DFT, and not measured, in the plane-wave PAW program VASP 6.6.1, and is in the meta-GGA r²SCAN unless it's under another method's name. The cell has 156 sites, on the lattice of r²SCAN in our DFT code, with one mean-value k-point, a cutoff of 500 eV and the PAW files Ga_d_GW and N_GW_new. Each run began with a rough one in PBEsol. The form and spin that it starts from were the lowest at this charge in HSE06, in a search of many sites, shapes and spins in our DFT code, in which this charge is stable for some Fermi levels. That leaves out states whose carrier spreads into the host's bands. Such a search misses a lower form in about 4% of cases. r²SCAN relaxed that start, and moved the light atom (N#1) by ±0.02 Å along three axes. The other force constants began as the perfect supercell's in r²SCAN, with guessed springs for new bonds. Those that a local mode needs were then calculated, by further moves along it, until at least 95% of it lay along calculated moves. That analysis is by our own code. To compare methods, the GGAs PBEsol and RPBE were each set to relax the defect in that cell, and to move it there along the highest of those modes, up to three (only the highest of a degenerate set), allowing for a small change in their shape. All keep that one lattice. Each method's own would change its values. There is no dispersion term, spin–orbit coupling, temperature or zero-point expansion of the lattice.", "lab_check": "For modes of heavier atoms, r²SCAN passed a check against 45 measured lines in semiconductors, with none in an oxide. It found no mode for one. Its harmonic values of the rest were 2.0% off on average and 9% at worst, and its changes between defects in one host were 8% off, with the right sign in 269 of the 270 that were over 3%. HSE06 was about 2% off, and PBEsol and RPBE 3 to 4% too low. Over both H and heavier atoms, 45 isotope shifts were 4.6% off. Most of the measured lines were read in abstracts, reviews and tables, and no mode in a gap of the host's bands was among them.", "known_error": "Most defects' modes in such crystals differ by under 3% between this cell and a smaller one. But among those for which the smaller was given up, as here, they differed by up to 15%, and no cell larger than this one was tried. Harder PAW files at 950 eV changed 115 defects' modes by 0.5% on average and 7% at most. Moving every atom changed three defects' by at most 0.2%. A mode near a band's edge can count as local in one cell and not in another, and one can be missed if it's weakly localised, above all in a gap, or if it lies mostly on a displaced neighbour. Under 1,000 cm⁻¹ HSE06's values, which come from its forces, are now and then rough. ", "definitions": "A local mode here lies outside the perfect crystal's phonon bands (over 1% above their top, or in a gap and 2.5% clear of them), and has at least 30% of its kinetic energy on the light atoms and their neighbours. The defect's other atoms may have modes of their own, which are given apart, and only where they were calculated and lie over 2% above the bands. The point group is that of the atoms within about 3 Å of the defect, to 0.05 Å. Modes that it makes degenerate are given as one, at their mean, since the cell's shape and its k-points can split them, and can lower the point group too. Wavenumbers are harmonic unless they're called anharmonic, and are for each element's commonest isotope. Whether a mode shows in infrared absorption or Raman scattering isn't calculated. A light atom's force constants and own wavenumbers are with every other atom held, along its three principal axes, and aren't lines of a spectrum. Its quartiles are those of the wavenumbers among which its kinetic energy along that axis is shared once all atoms move. Inside the host's bands these are rough, since they rest mostly on the perfect crystal's force constants, and are no sharp lines. A small v is a vacancy.", "notes": ["In the search r²SCAN preferred a somewhat different structure, so in r²SCAN this one may be metastable.", "The partly guessed force constants suggest a further mode above the host's bands, on the defect's other atoms, and higher than the local modes. It wasn't calculated, and may be false.", "A smaller cell, of 72 sites, was tried first and given up. A light atom's bond came out 3.9% off the search's.", "In a cell of 72 sites with one k-point its structure, its electrons or its highest mode changed, so the methods aren't compared there, and HSE06 wasn't run.", "Its values may then still depend on the cell's size and the k-points."], "structure_in_r²SCAN": {"shape": "One N lies on a 4-fold site of Ga, with 3 N at 1.55 to 1.56 Å.", "point_group": "C3v", "atoms_Å": {"N#1": "0.000 0.000 0.000", "N#2": "-1.278 -0.739 -0.464", "N#3": "1.283 -0.737 -0.458", "N#4": "0.002 1.486 -0.459", "N#5": "-0.001 0.003 -3.119"}, "largest_force_left_eV/Å": 0.008}, "electrons_in_r²SCAN": {"net_spin_μB": 0, "least_gap_within_one_spin_at_the_k_point_eV": 1.66, "energies_of_other_net_spins_above_it_unrelaxed_eV": {"2 μB": 1.81}}, "top_of_the_host's_phonon_bands_in_r²SCAN": "742 cm⁻¹, from the force constants of a perfect cell of 156 sites. Those lack the long-range field of the longest longitudinal optical waves, which may lie higher, or in a gap. Without that field a gap among the optical bands can also close, and a mode in it then isn't listed.", "local_modes": [{"r²SCAN_wavenumber_cm⁻¹": 761, "degeneracy": 1, "lies": "3% above the host's phonon bands, but so near them that the longest longitudinal optical waves, which the cell lacks, may reach it", "shares_of_its_kinetic_energy": {"N#1": 0.29, "N#5": 0.21, "N#2": 0.15, "N#3": 0.15, "N#4": 0.14}, "moves_for_a_longest_of_1": {"N#1": "0.00 0.03 1.00", "N#2": "0.29 0.17 -0.64", "N#3": "-0.31 0.13 -0.64", "N#4": "0.02 -0.34 -0.62", "N#5": "0.01 -0.01 0.85"}, "changes_of_bonds_with_those_moves": {"N#1–N#2": 0.18, "N#1–N#3": 0.17, "N#1–N#4": 0.13}, "direction_of_N#1's_move": "2° from the c axis", "isotopes_in_r²SCAN": [{"change": "¹⁵N in place of ¹⁴N at N#1", "wavenumber_cm⁻¹": 755, "shift_cm⁻¹": -6.7}], "by_method_cm⁻¹": {"r²SCAN": 761, "PBEsol": 729, "RPBE": 745}, "methods'_range_as_%_of_their_mean": 4.4}, {"r²SCAN_wavenumber_cm⁻¹": 444, "degeneracy": "unclear, as this cell splits it from a partner, or mixes it with another mode, or its partner was missed", "lies": "in the gap between the host's phonon bands, from 342 to 538 cm⁻¹", "shares_of_its_kinetic_energy": {"N#1": 0.41, "N#3": 0.21, "N#2": 0.15, "N#4": 0.07}, "moves_for_a_longest_of_1": {"N#1": "-0.08 0.40 0.91", "N#2": "-0.40 -0.03 0.44", "N#3": "0.52 -0.16 0.47", "N#4": "-0.04 -0.29 0.30", "N#5": "0.00 -0.01 0.09"}, "changes_of_bonds_with_those_moves": {"N#1–N#2": 0.61, "N#1–N#3": 0.9, "N#1–N#4": -0.48}, "direction_of_N#1's_move": "24° from the c axis", "isotopes_in_r²SCAN": [{"change": "¹⁵N in place of ¹⁴N at N#1", "wavenumber_cm⁻¹": 439, "shift_cm⁻¹": -5.8}], "by_method_cm⁻¹": {"r²SCAN": 444, "PBEsol": 443, "RPBE": 445}, "methods'_range_as_%_of_their_mean": 0.4}, {"r²SCAN_wavenumber_cm⁻¹": 444, "degeneracy": 2, "split_in_this_cell_into_cm⁻¹": [450, 437], "lies": "in the gap between the host's phonon bands, from 342 to 538 cm⁻¹", "shares_of_its_kinetic_energy": {"N#1": 0.28, "N#4": 0.26, "N#2": 0.2, "N#3": 0.17}, "isotopes_in_r²SCAN": [{"change": "¹⁵N in place of ¹⁴N at N#1", "wavenumber_cm⁻¹": 439, "shift_cm⁻¹": -4.3}], "by_method_cm⁻¹": {"r²SCAN": 450, "PBEsol": 494, "RPBE": 469}, "methods'_range_as_%_of_their_mean": 9.4}, {"r²SCAN_wavenumber_cm⁻¹": 368, "degeneracy": 2, "split_in_this_cell_into_cm⁻¹": [369, 367], "lies": "in the gap between the host's phonon bands, from 342 to 538 cm⁻¹", "shares_of_its_kinetic_energy": {"N#1": 0.27, "N#3": 0.17, "N#2": 0.16, "N#4": 0.16}, "isotopes_in_r²SCAN": [{"change": "¹⁵N in place of ¹⁴N at N#1", "wavenumber_cm⁻¹": 365, "shift_cm⁻¹": -3.4}]}], "light_atoms_in_r²SCAN": [{"atom": "N#1", "neighbours_Å": {"N#2": 1.548, "N#3": 1.549, "N#4": 1.555}, "principal_axes": [{"axis": "0.00 0.05 1.00", "force_constant_eV/Å²": 17.5, "own_wavenumber_cm⁻¹": 582, "quartiles_cm⁻¹": [440, 440, 760]}, {"axis": "1.00 0.04 -0.01", "force_constant_eV/Å²": 14.4, "own_wavenumber_cm⁻¹": 529, "quartiles_cm⁻¹": [370, 450, 710]}, {"axis": "-0.04 1.00 -0.05", "force_constant_eV/Å²": 14.1, "own_wavenumber_cm⁻¹": 523, "quartiles_cm⁻¹": [370, 440, 700]}]}], "bonds_by_method_Å": {"mean from N#1 to N#2, N#3 and N#4": {"r²SCAN": 1.551, "PBEsol": 1.521, "RPBE": 1.542}}, "host_crystal": {"primitive_cell_Å": ["3.1839 0.0000 0.0000", "-1.5920 2.7574 0.0000", "0.0000 0.0000 5.1846"], "supercell_matrices": {"156 sites": [[3, -1, 1], [-2, -3, 2], [1, -2, -2]]}}, "run_times": ["r²SCAN relaxation, force constants and local modes, in VASP, in the small cell (72 atoms): 5,316 s on 16 vCPUs (AMD EPYC).", "r²SCAN relaxation, force constants and local modes, in VASP, in the main cell (156 atoms): 37,013 s on 16 vCPUs (AMD EPYC).", "r²SCAN relaxation and displacements, in VASP, in the small cell (72 atoms): 1,497 s on 16 vCPUs (AMD EPYC).", "PBEsol relaxation and displacements, in VASP, in the main cell (156 atoms): 3,814 s on 16 vCPUs (AMD EPYC).", "RPBE relaxation and displacements, in VASP, in the main cell (156 atoms): 2,647 s on 16 vCPUs (AMD EPYC).", "r²SCAN single point at another spin, in VASP, in the main cell (156 atoms): 485 s on 32 vCPUs (AMD EPYC)."]}